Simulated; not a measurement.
{"formula": "FrK2PdF5", "space_group": "P4/mbm", "property": "orbital make-up of the electronic states", "method": {"name": "r²SCAN, with Löwdin's projections of the states", "program": "our DFT code", "known_error": "In our tests on 61 crystals, our DFT code and VASP agreed within 0.05 eV on a centre and 1 point on a share nine times in ten, but another choice of orbitals often changes a share by 10 to 60% of itself, and typically moves a centre by 0.1 eV, or by 0.3 for an early metal's d and 0.7 for a metal's p."}, "notes": ["Our DFT code projects the states on free atoms' orbitals, made orthogonal by Löwdin's method, and our own script averages over energy, so counts and shares are approximate.", "A shell's centre is the mean energy of the middle 80% of its filled states, over all its element's atoms, and its marks are the means around their 10% and 90% points. Its count includes its share of the bonds, so a formally empty shell has one too.", "What a shell has below the lowest energy that is counted, as in the 2s bands of N, O and F, is left out, so its count can be short.", "Energies are from the valence-band top, and states are counted down to −12 eV, or −17 for K 3p. A shell may have gaps between its marks, so its centre is a mean and needn't be a level. Weight in a distant band can pull a mark far out, and the centre too.", "The shares of the highest filled and the lowest empty state are means over any states that are degenerate with them. Those within 0.3 eV can differ, since a flatter band nearby can outweigh that state.", "The rest of the states lies in shells that aren't named, such as most elements' outer s, or in no orbital, as between the atoms. Most metals' empty p shells aren't projected on, so their neighbours' counts and shares take in part of that weight.", "The values leave out spin–orbit coupling.", "The remaining notes are on the crystal's structure and ground state.", "Nearly all the compounds of Fr from which the hull is built are copies of like elements' compounds, so a missing competing phase is likelier than usual.", "In our tests on compounds of Rh, Ir, Pd, Pt or Au with oxygen or a halogen, the gap in r²SCAN was typically 30 to 50% narrower than HSE06's, which may itself be too wide.", "With spin–orbit coupling a gap in r²SCAN is usually too narrow, so it needn't be nearer the real one than the gap without."], "values": {"filled_shells": {"K 3p": {"electrons_per_atom": 6.0, "centre_eV": -11.01, "lower_mark_eV": -11.1, "upper_mark_eV": -10.8}, "Pd 4d": {"electrons_per_atom": 8.4, "centre_eV": -1.12, "lower_mark_eV": -4.9, "upper_mark_eV": 0.0}, "F 2p": {"electrons_per_atom": 5.7, "centre_eV": -2.72, "lower_mark_eV": -4.9, "upper_mark_eV": -0.4}}, "shares_within_0.3_eV_of_the_valence_band_top_percent": {"Pd 4d": 70, "F 2p": 26, "the rest": 4}, "shares_within_0.3_eV_of_the_conduction_band_bottom_percent": {"Pd 4d": 60, "F 2p": 34, "the rest": 5}, "shares_of_the_highest_filled_state_percent": {"Pd 4d": 69, "F 2p": 30, "the rest": 1}, "shares_of_the_lowest_empty_state_percent": {"Pd 4d": 61, "F 2p": 34, "the rest": 6}}, "structure": {"cell": {"a": 7.39, "c": 6.225}, "sites": [["Fr", "2a", 0, 0, 0], ["K", "4h", 0.1765, 0.6765, 0.5], ["Pd", "2d", 0, 0.5, 0], ["F", "2b", 0, 0, 0.5], ["F", "8k", 0.3703, 0.8703, 0.2286]], "relaxed_in": "r²SCAN", "starting_structure": "a guess, made by putting other elements into another crystal's structure, with its cell estimated from like compounds, by learned potentials and a fit to DFT's volumes"}, "ground_state": {"method": "r²SCAN", "program": "our DFT code", "energy_above_hull_meV_per_atom": 0, "magnetic_order": "none"}, "notes_on_the_results": {"notes": ["The highest energy at which K 3p holds most of the states is −10.75 eV, and the next band begins 5.20 eV above that."]}, "run_times": {"this_property": ["Our DFT code, r²SCAN single point with density of states (18 atoms, 4×4×4 k-mesh, 576-point k-mesh for the density of states): 22 s on 16 vCPUs (Intel Xeon)."]}}